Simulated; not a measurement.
{"material": "Pm-3m YB₆(111) on P-3m1 HfSe₂(0001)", "family": "metals on semiconductors and insulators", "design": {"substrate": "HfSe2", "film": "YB6", "fit": 1}, "method": "One abrupt interface between two stoichiometric slabs in vacuum, at 0 K, with the film strained to the substrate. Indices are on the axes of each space group's standard setting. Each crystal was relaxed beforehand in r²SCAN+rVV10 in VASP. The learned potential PET-MAD ranked its faces and endings, and with D3 chose the arrangement, and but for magnetic metals and some other magnets set the film's thinning and inner displacements and each slab's far face, which DFT holds as they are. r²SCAN+rVV10 in our DFT code (PAW, 480 eV, dipole correction) relaxed up to 6 Å on each side of the interface, and the same atoms of each slab alone, for up to three pairs of endings. The values are those of the pair with the highest work of separation less the cost of its two cuts, which is the potential's less what the bare slabs gain in DFT. Band edges are those of the unstrained bulk crystals in HSE06, plus any spin–orbit shift from r²SCAN in VASP, lined up by the atoms' potentials in each slab's middle, and followed to the interface along any field there.", "check_against_measurements": {"summary": "The barriers were compared with published measurements on 249 pairs, whatever face was measured and with a pair's two barriers related by its measured gap, and were 0.45 eV off for electrons and 0.53 for holes (root mean square), with the largest misses on wide gaps. Their differences between two substrates under one metal beat predicting none, though for electrons only narrowly without the gaps of over 5 eV, but those between two metals on one substrate didn't: they were 0.44 eV off against 0.38, though 70% of those measured at 0.2 eV or more had the right sign. The works were compared with those of 62 pairs, mostly from liquid drops on ceramics or glass and then raised by 28% (the median by which the solid metals' calculated surface energies exceed their liquids' measured surface tensions), and were 0.76 J/m² too high on average, most of all on nitrides, SiC and diamond, and their differences were worse than predicting none (1.04 against 0.54 J/m²). The dipole is unchecked. Where two metals' barriers were calculated to differ by 0.65 eV or more, the measured difference was typically a third of that, so a ranking of metals is the calculation's, and may not hold in real contacts. The 25 electron barriers that were calculated at 0.6 eV or less, with 1.5 eV or more for holes, were 0.5 eV too low on average. About a fifth of the library was added after this comparison: most of its magnets, ordered alloys and semimetals, every crystal of over 24 atoms, and those with Pr, Nd or a noble gas. Eleven electron barriers with those metals, seven of them Cr's, were then 0.77 eV off, or 0.43 without Cr on BN, which was 2.2 eV too low. Three more were stopped unfinished.", "properties": {"electron barrier": {"bar": "missed, with an error in a change of substrate of 0.63 eV, against a bar of 0.40 and 1.31 for predicting no change", "least_change_taken_as_resolved": "0.65 eV"}, "hole barrier": {"bar": "missed, with an error in a change of substrate of 0.80 eV, against a bar of 0.40 and 1.71 for predicting no change", "least_change_taken_as_resolved": "0.8 eV"}}, "failed": {"a barrier's change between two metals on one substrate": "an error of 0.44 eV, against a bar of 0.40 and 0.38 for predicting no change", "work of separation": "an error in a change of 1.04 J/m², against a bar of 0.45 and 0.54 for predicting no change"}}, "known_limit": "Against measurements of liquid metals on crystals with a gap, this method's works of separation did worse than predicting no change. They are those of ideal, clean faces, and can be many times the measured ones, above all on diamond, SiC and nitrides.", "warnings": ["Nothing tests how far the two crystals would react in time, or whether this interface could be grown. Other faces, endings or oxygen contents can give very different values."], "caution": "Some of these results are doubtful; see the notes after them.", "substrate": {"formula": "HfSe2", "space_group": "P-3m1", "lattice_lengths_A": [3.755, 3.755, 6.19], "face": "(0001)", "cells_in_the_ending": 1, "outer_planes_before_relaxing": "Se, Hf at 1.6 Å", "on_the_relaxed_bare_face": "each element's outermost atom lies at a depth of 0.0 Å for Se and 1.5 Å for Hf", "hse06_gap_eV": 1.0, "r2scan_rvv10_gap_without_spin_orbit_coupling_eV": 0.78, "spin_orbit_coupling_included": true, "bare_ionisation_energy_eV": 5.87, "bare_electron_affinity_eV": 4.87}, "film": {"formula": "YB6", "space_group": "Pm-3m", "lattice_lengths_A": [4.086, 4.086, 4.086], "face": "(111)", "cells_in_the_ending": 1, "outer_planes_before_relaxing": "B₃, Y at 0.5 Å, B₃ at 0.9 Å, B₃ at 2.4 Å", "on_the_relaxed_bare_face": "each element's outermost atom lies at a depth of 0.0 Å for B and 0.6 Å for Y", "note": "The lattice lengths are the unstrained crystal's, and the bare levels the strained film's.", "bare_work_function_eV": 4.26}, "fit": "3 cells of YB₆(111) on 7 of HfSe₂(0001), with [11-2] along [5-4-10], in 85.5 Å² and 189 atoms; the film is strained by −0.7% and −0.7% in the plane and +0.9% along its normal", "values": {"electron_barrier_eV": 0.19, "hole_barrier_eV": 0.81, "work_of_separation_J_per_m2": 0.4, "shortest_distance_across_A": 2.71, "interface_dipole_eV": -0.8}, "standard_errors": {"electron_barrier_eV": 0.2, "hole_barrier_eV": 0.2, "interface_dipole_eV": 0.2}, "definitions": {"electron_barrier_eV": "The substrate's conduction edge less the Fermi level.", "hole_barrier_eV": "The Fermi level less the substrate's valence edge.", "work_of_separation_J_per_m2": "The energy to part the interface into two relaxed slabs, with the film still strained.", "shortest_distance_across_A": "The shortest distance between an atom of the substrate and one of the film.", "interface_dipole_eV": "How far joining raises the film's levels against the substrate's, from where a common vacuum level puts them.", "standard_errors": "Rough allowances for tied endings, a field in a slab, charge in r²SCAN's bands or a semimetal's gap on the k-mesh. They aren't statistical, and leave out the method's own error."}, "search": ["the learned potential PET-MAD, with D3's dispersion, relaxed 32 placings, and has a work of separation of 0.48 J/m² for this one", "HfSe₂ ends, before relaxing and in one cell of its face, in Se, Hf at 1.6 Å", "YB₆ ends, before relaxing and in one cell of its face, in B₃, Y at 0.5 Å, B₃ at 0.9 Å, B₃ at 2.4 Å"], "other_endings": [], "bonding": "shortest distance across 2.71 Å (B–Se, the film's atom first); contacts within 1.17 times their covalent radii and 0.7 Å of both atoms' shortest: Y–Se 3.5 per nm² at 3.19–3.25 Å", "structure": {"cell_A": [[-1.877, 9.755, 0.0], [-7.51, -6.503, 0.0], [0.0, 0.0, 48.0]], "symbols": "Se Hf Se Se Hf Se Se Hf Se Se Hf Se Se Hf Se Se Hf Se Se Hf Se Se Hf Se Se Hf Se Se Hf Se Se Hf Se Se Hf Se Se Hf Se Se Hf Se Se Hf Se Se Hf Se Se Hf Se Se Hf Se Se Hf Se Se Hf Se Se Hf Se Se Hf Se Se Hf Se Se Hf Se Se Hf Se Se Hf Se Se Hf Se Se Hf Se B B B Y B B B B B B Y B B B B B B Y B B B B B B Y B B B B B B Y B B B B B B Y B B B B B B Y B B B B B B Y B B B B B B Y B B B B B B Y B B B B B B Y B B B B B B Y B B B B B B Y B B B B B B Y B B B B B B Y B B B", "substrate_atoms": 84, "positions_from_the_learned_potential_A": [[-3.76, -2.17, 6.85], [-5.64, -3.26, 8.4], [-5.63, -1.08, 9.95], [-3.75, -2.17, 13.06], [-5.63, -3.25, 14.62], [-5.63, -1.08, 16.17], [-3.75, -2.17, 19.25], [-5.63, -3.25, 20.81], [-5.63, -1.08, 22.36], [-3.77, -2.17, 25.4], [-5.64, -3.22, 26.95], [-5.63, -1.08, 28.53], [-5.63, 1.08, 6.85], [-7.51, -0.01, 8.4], [-7.51, 2.17, 9.95], [-5.63, 1.08, 13.06], [-7.51, -0.0, 14.62], [-7.51, 2.17, 16.17], [-5.63, 1.08, 19.25], [-7.51, -0.0, 20.81], [-7.51, 2.17, 22.36], [-5.64, 1.06, 25.36], [-7.48, -0.01, 26.94], [-7.42, 2.17, 28.59], [-1.88, 1.08, 6.85], [-3.76, -0.01, 8.4], [-3.76, 2.17, 9.95], [-1.88, 1.08, 13.06], [-3.75, -0.0, 14.62], [-3.75, 2.17, 16.17], [-1.88, 1.08, 19.25], [-3.75, -0.0, 20.81], [-3.75, 2.17, 22.36], [-1.84, 1.04, 25.46], [-3.79, 0.01, 26.94], [-3.79, 2.2, 28.46], [-3.76, 4.33, 6.85], [-5.64, 3.25, 8.4], [-5.63, 5.42, 9.95], [-3.75, 4.34, 13.06], [-5.63, 3.25, 14.62], [-5.63, 5.42, 16.17], [-3.75, 4.34, 19.25], [-5.63, 3.25, 20.81], [-5.63, 5.42, 22.36], [-3.74, 4.35, 25.35], [-5.62, 3.23, 26.85], [-5.6, 5.37, 28.5], [-7.51, 4.33, 6.85], [-1.88, 9.75, 8.4], [-7.51, -4.33, 9.95], [-7.51, 4.34, 13.06], [0.0, 0.0, 14.62], [-7.51, -4.34, 16.17], [-7.51, 4.34, 19.25], [0.0, 0.0, 20.81], [-7.51, -4.34, 22.36], [-7.57, 4.34, 25.45], [-9.37, 3.25, 27.07], [-7.55, -4.27, 28.62], [-7.51, -2.17, 6.85], [-1.88, 3.25, 8.4], [-1.88, 5.42, 9.95], [-7.51, -2.17, 13.06], [-1.88, 3.25, 14.62], [-1.88, 5.42, 16.17], [-7.51, -2.17, 19.25], [-1.88, 3.25, 20.81], [-1.88, 5.42, 22.36], [-7.52, -2.17, 25.41], [-1.91, 3.24, 26.92], [-1.91, 5.43, 28.52], [-1.88, 7.59, 6.85], [-3.76, 6.5, 8.4], [-1.88, -1.08, 9.95], [-1.88, 7.59, 13.06], [-3.75, 6.5, 14.62], [-1.88, -1.08, 16.17], [-1.88, 7.59, 19.25], [-3.75, 6.5, 20.81], [-1.88, -1.08, 22.36], [-1.85, 7.64, 25.46], [-3.76, 6.5, 26.89], [-1.91, -1.16, 28.59], [-3.56, 8.21, 41.15], [-7.01, 2.49, 41.14], [-7.84, -4.13, 41.15], [-6.78, 5.44, 40.55], [-2.5, 9.13, 40.4], [-8.33, 2.95, 40.39], [-7.57, -5.52, 40.4], [-8.52, 3.92, 38.94], [-0.82, 0.35, 38.94], [-9.08, 2.3, 38.94], [-8.01, -3.22, 38.46], [-7.53, 4.78, 37.99], [-5.81, 5.11, 37.99], [-5.08, -3.32, 37.99], [-6.01, 6.09, 36.58], [-5.83, -3.98, 36.58], [-6.58, 4.46, 36.58], [-9.27, 3.28, 36.12], [-5.0, 6.93, 35.63], [-7.1, -3.56, 35.65], [-6.31, 3.19, 35.63], [-3.51, 8.28, 34.24], [-7.07, 2.52, 34.24], [-7.84, -4.22, 34.22], [-6.79, 5.47, 33.84], [-2.49, 9.13, 33.32], [-8.32, 2.93, 33.32], [-7.56, -5.52, 33.31], [-8.46, 3.86, 31.87], [-0.76, 0.33, 31.86], [-9.08, 2.23, 31.89], [-8.06, -3.36, 31.54], [-7.36, 4.78, 31.17], [-5.82, 5.17, 30.66], [-5.03, -3.46, 31.23], [-5.43, 2.79, 41.15], [-1.37, 3.58, 41.14], [-4.08, 6.7, 41.15], [-8.65, 0.02, 40.55], [-4.37, 3.71, 40.4], [-2.7, 4.04, 40.39], [-3.82, 5.32, 40.4], [-2.89, 5.01, 38.94], [-4.57, 4.68, 38.94], [-3.45, 3.39, 38.94], [-4.26, 7.62, 38.46], [-1.9, 5.87, 37.99], [-7.69, -0.31, 37.99], [-8.83, 1.01, 37.99], [-7.88, 0.68, 36.58], [-2.07, 6.86, 36.58], [-8.45, -0.96, 36.58], [-3.64, 4.36, 36.12], [-6.87, 1.54, 35.65], [-3.31, 7.26, 35.63], [-8.24, -2.25, 35.63], [-5.37, 2.89, 34.19], [-1.49, 3.61, 34.19], [-4.06, 6.63, 34.18], [-8.58, 0.07, 33.83], [-4.42, 3.77, 33.16], [-2.71, 4.07, 33.17], [-3.82, 5.39, 33.12], [-2.88, 5.01, 31.66], [-4.56, 4.72, 31.65], [-3.48, 3.41, 31.74], [-2.34, -2.0, 31.52], [-1.82, 5.8, 30.66], [-7.81, -0.36, 31.19], [-8.85, 0.82, 31.18], [-7.31, -2.63, 41.15], [-3.25, -1.84, 41.14], [-5.96, 1.29, 41.15], [-3.02, 1.11, 40.55], [-6.25, -1.71, 40.4], [-4.58, -1.38, 40.39], [-5.7, -0.1, 40.4], [-4.76, -0.41, 38.94], [-6.45, -0.74, 38.94], [-5.32, -2.03, 38.94], [-6.14, 2.2, 38.46], [-3.77, 0.45, 37.99], [-2.06, 0.78, 37.99], [-3.2, 2.1, 37.99], [-2.25, 1.76, 36.58], [-3.95, 1.44, 36.58], [-2.82, 0.13, 36.58], [-5.51, -1.06, 36.12], [-1.29, 2.62, 35.62], [-5.17, 1.89, 35.62], [-2.57, -1.18, 35.66], [-7.29, -2.58, 34.25], [-3.33, -1.81, 34.25], [-5.93, 1.22, 34.23], [-3.02, 1.06, 33.85], [-6.27, -1.71, 33.35], [-4.59, -1.39, 33.35], [-5.7, -0.1, 33.33], [-4.79, -0.45, 31.89], [-6.46, -0.78, 31.91], [-5.32, -2.08, 31.93], [-6.17, 2.2, 31.53], [-3.68, 0.47, 31.22], [-2.14, 0.8, 31.2], [-3.2, 1.99, 31.04]], "relaxed_positions_A": [[-3.76, -2.17, 6.85], [-5.64, -3.26, 8.4], [-5.63, -1.08, 9.95], [-3.75, -2.17, 13.06], [-5.63, -3.25, 14.62], [-5.63, -1.08, 16.17], [-3.75, -2.17, 19.25], [-5.63, -3.25, 20.81], [-5.63, -1.08, 22.36], [-3.75, -2.14, 25.33], [-5.59, -3.23, 26.9], [-5.61, -1.09, 28.49], [-5.63, 1.08, 6.85], [-7.51, -0.01, 8.4], [-7.51, 2.17, 9.95], [-5.63, 1.08, 13.06], [-7.51, 0.0, 14.62], [-7.51, 2.17, 16.17], [-5.63, 1.08, 19.25], [-7.51, 0.0, 20.81], [-7.51, 2.17, 22.36], [-5.62, 1.07, 25.33], [-7.48, -0.02, 26.9], [-7.41, 2.17, 28.52], [-1.88, 1.08, 6.85], [-3.76, -0.01, 8.4], [-3.76, 2.17, 9.95], [-1.88, 1.08, 13.06], [-3.75, 0.0, 14.62], [-3.75, 2.17, 16.17], [-1.88, 1.08, 19.25], [-3.75, 0.0, 20.81], [-3.75, 2.17, 22.36], [-1.82, 1.04, 25.4], [-3.76, 0.0, 26.91], [-3.74, 2.21, 28.39], [-3.76, 4.33, 6.85], [-5.64, 3.25, 8.4], [-5.63, 5.42, 9.95], [-3.75, 4.34, 13.06], [-5.63, 3.25, 14.62], [-5.63, 5.42, 16.17], [-3.75, 4.34, 19.25], [-5.63, 3.25, 20.81], [-5.63, 5.42, 22.36], [-3.73, 4.34, 25.25], [-5.6, 3.26, 26.82], [-5.56, 5.4, 28.38], [-7.51, 4.33, 6.85], [-1.88, 9.75, 8.4], [-7.51, -4.33, 9.95], [-7.51, 4.34, 13.06], [0.0, 0.0, 14.62], [-7.51, -4.34, 16.17], [-7.51, 4.34, 19.25], [0.0, 0.0, 20.81], [-7.51, -4.34, 22.36], [-7.56, 4.35, 25.39], [-9.37, 3.25, 27.02], [-7.52, -4.27, 28.53], [-7.51, -2.17, 6.85], [-1.88, 3.25, 8.4], [-1.88, 5.42, 9.95], [-7.51, -2.17, 13.06], [-1.88, 3.25, 14.62], [-1.88, 5.42, 16.17], [-7.51, -2.17, 19.25], [-1.88, 3.25, 20.81], [-1.88, 5.42, 22.36], [-7.47, -2.16, 25.33], [-1.87, 3.26, 26.82], [-1.89, 5.39, 28.4], [-1.88, 7.59, 6.85], [-3.76, 6.5, 8.4], [-1.88, -1.08, 9.95], [-1.88, 7.59, 13.06], [-3.75, 6.5, 14.62], [-1.88, -1.08, 16.17], [-1.88, 7.59, 19.25], [-3.75, 6.5, 20.81], [-1.88, -1.08, 22.36], [-1.82, 7.66, 25.39], [-3.73, 6.48, 26.82], [-1.89, -1.15, 28.53], [-3.57, 8.2, 41.34], [-7.02, 2.48, 41.34], [-7.85, -4.15, 41.34], [-6.79, 5.43, 40.74], [-2.51, 9.12, 40.59], [-8.34, 2.94, 40.59], [-7.58, -5.53, 40.59], [-8.53, 3.91, 39.13], [-0.83, 0.33, 39.13], [-9.09, 2.29, 39.13], [-8.03, -3.24, 38.65], [-7.54, 4.77, 38.18], [-5.82, 5.1, 38.18], [-5.09, -3.33, 38.18], [-6.02, 6.08, 36.77], [-5.84, -3.99, 36.77], [-6.59, 4.45, 36.77], [-9.28, 3.26, 36.31], [-5.02, 6.93, 35.8], [-7.09, -3.56, 35.8], [-6.33, 3.17, 35.79], [-3.51, 8.25, 34.38], [-7.09, 2.51, 34.38], [-7.84, -4.22, 34.38], [-6.78, 5.45, 33.85], [-2.52, 9.11, 33.42], [-8.33, 2.93, 33.42], [-7.59, -5.51, 33.42], [-8.52, 3.9, 31.98], [-0.82, 0.35, 31.98], [-9.1, 2.28, 31.98], [-7.95, -3.37, 31.56], [-7.48, 4.81, 31.18], [-5.91, 5.13, 31.07], [-5.11, -3.43, 31.21], [-5.44, 2.78, 41.34], [-1.38, 3.56, 41.34], [-4.09, 6.69, 41.34], [-8.66, 0.01, 40.74], [-4.39, 3.7, 40.59], [-2.71, 4.03, 40.59], [-3.83, 5.31, 40.59], [-2.9, 5.0, 39.13], [-4.58, 4.67, 39.13], [-3.46, 3.37, 39.13], [-4.27, 7.6, 38.65], [-1.91, 5.85, 38.18], [-7.7, -0.32, 38.18], [-8.84, 1.0, 38.18], [-7.89, 0.66, 36.77], [-2.08, 6.84, 36.77], [-8.46, -0.97, 36.77], [-3.65, 4.35, 36.31], [-6.9, 1.53, 35.81], [-3.32, 7.26, 35.79], [-8.23, -2.26, 35.8], [-5.38, 2.85, 34.36], [-1.48, 3.59, 34.36], [-4.07, 6.6, 34.36], [-8.66, 0.0, 33.85], [-4.41, 3.7, 33.34], [-2.7, 4.01, 33.34], [-3.82, 5.34, 33.34], [-2.89, 4.99, 31.88], [-4.58, 4.68, 31.89], [-3.47, 3.37, 31.89], [-2.31, -2.03, 31.56], [-1.84, 5.9, 31.06], [-7.77, -0.27, 31.21], [-8.84, 0.92, 31.18], [-7.32, -2.64, 41.34], [-3.26, -1.86, 41.34], [-5.97, 1.27, 41.34], [-3.03, 1.1, 40.74], [-6.26, -1.72, 40.59], [-4.59, -1.39, 40.59], [-5.71, -0.11, 40.59], [-4.78, -0.42, 39.13], [-6.46, -0.75, 39.13], [-5.33, -2.05, 39.13], [-6.15, 2.18, 38.65], [-3.79, 0.44, 38.18], [-2.07, 0.76, 38.18], [-3.21, 2.09, 38.18], [-2.26, 1.75, 36.77], [-3.96, 1.42, 36.77], [-2.83, 0.11, 36.77], [-5.52, -1.07, 36.31], [-1.29, 2.61, 35.79], [-5.19, 1.87, 35.8], [-2.58, -1.18, 35.8], [-7.28, -2.58, 34.39], [-3.34, -1.84, 34.39], [-5.95, 1.2, 34.38], [-3.05, 1.1, 33.85], [-6.28, -1.72, 33.43], [-4.58, -1.41, 33.43], [-5.7, -0.09, 33.43], [-4.77, -0.43, 31.99], [-6.46, -0.75, 31.99], [-5.34, -2.06, 31.99], [-6.29, 2.19, 31.57], [-3.69, 0.46, 31.22], [-2.13, 0.8, 31.18], [-3.2, 2.0, 31.08]], "largest_force_eV_per_A": 0.03}, "notes_on_the_results": {"warnings": ["The Fermi level has reached r²SCAN's own conduction band, whose carriers hold it back, so the barriers are less sure. The edges are read just behind the relaxed atoms."]}, "run_times": ["structure search with the learned potential PET-MAD and D3 (189 atoms): 459 s on 16 vCPUs (AMD EPYC).", "r²SCAN+rVV10 potentials and edges of a bulk crystal in our DFT code (3 atoms): 3 s on 16 vCPUs (AMD EPYC).", "HSE06 band edges of a bulk crystal in our DFT code (3 atoms): 6 s on 16 vCPUs (AMD EPYC).", "r²SCAN+rVV10 relaxation of a slab in our DFT code, 3 runs (84 to 189 atoms): 54 to 1,471 s each on 16 vCPUs (AMD EPYC, Intel Xeon).", "r²SCAN+rVV10 single point of a slab in our DFT code, 3 runs (84 to 189 atoms): 49 to 706 s each on 16 vCPUs (AMD EPYC, Intel Xeon)."]}